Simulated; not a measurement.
{"formula": "Y3AuO6", "space_group": "P-1", "property": "effective masses", "method": {"name": "r²SCAN without spin–orbit coupling or phonons, as the bare bands' conductivity masses, averaged over each edge's carriers at 300 K", "program": "The DFT code and BoltzTraP2 26.3.1", "known_error": "We have no test on the edges of a gap that may lie between d levels, whose masses depend strongly on the functional."}, "notes": ["A carrier's mass is the harmonic mean over directions.", "The distance to the next band is the least at one k-point, among the states within 0.1 eV of the edge.", "Spin–orbit coupling on its heavy atoms can change the masses markedly.", "Coordinates of k are in the reciprocal axes of the conventional cell.", "The remaining notes are on the crystal's structure and ground state.", "In our tests on compounds of Rh, Ir, Pd, Pt or Au with oxygen or a halogen, the gap in r²SCAN was typically 30 to 50% narrower than HSE06's, which may itself be too wide."], "values": {"electron_mass_mₑ": 2.3, "electron_masses_by_direction_mₑ": {"at 7° from b": 1.1, "at 13° from a": 3.5, "at 13° from the normal to the ab plane": 10}, "electron_density_of_states_mass_mₑ": 2.9, "effective_density_of_conduction_states_at_300_K_per_cm3": 1.3e+20, "conduction_bottom_at": "zone-boundary point k = (0, 0.5, 0)", "distance_to_the_next_conduction_band_eV": 2.95, "hole_mass_mₑ": 2.3, "hole_masses_by_direction_mₑ": {"at 25° from the normal to the ac plane": 1.6, "at 19° from [111]": 2.2, "at 12° from a": 4.8}, "hole_density_of_states_mass_mₑ": 2.8, "effective_density_of_valence_states_at_300_K_per_cm3": 1.2e+20, "valence_top_at": "zone-boundary point k = (−0.5, 0.5, 0.5)", "distance_to_the_next_valence_band_eV": 0.24}, "structure": {"cell": {"a": 3.579, "b": 5.53, "c": 7.017, "alpha": 90.02, "beta": 102.73, "gamma": 91.22}, "sites": [["Y", "1a", 0, 0, 0], ["Y", "2i", 0.3888, 0.4694, 0.7357], ["Au", "1b", 0, 0, 0.5], ["O", "2i", 0.1274, 0.7985, 0.2879], ["O", "2i", 0.1641, 0.3135, 0.3931], ["O", "2i", 0.478, 0.7439, 0.9716]], "relaxed_in": "r²SCAN", "starting_structure": "a guess, made by putting other elements into another crystal's structure, and relaxing or resizing it with learned potentials"}, "ground_state": {"method": "r²SCAN", "program": "dft", "energy_above_hull_meV_per_atom": 0, "magnetic_order": "none"}, "run_times": {"this_property": ["r²SCAN single point with band energies, 5 runs (10 atoms, 72 k-points): from 9 s (bands at 196 k-points) to 12 s (bands at 303 k-points) on 16 vCPUs (AMD EPYC), summing to 50 s.", "BoltzTraP2, band interpolation and Boltzmann transport (10 atoms, 4 bands, 728 irreducible k-points): 17 s on 4 vCPUs (AMD EPYC).", "Together these used 14 vCPU-minutes."]}}